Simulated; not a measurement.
{"formula": "Cs2CeP2S7", "space_group": "C2", "property": "magnetic ground state among collinear orders", "method": {"name": "r²SCAN+rVV10", "program": "dft", "known_error": "On compounds of Ce, Yb and the actinides in our tests, it told rightly whether a magnet has a net moment or is an antiferromagnet in 29 of 41, and gave moments to 30 of 43 that have no magnetic order. Its competing phases and elements may have used any of our builds. Put on one zero, their energies agreed within 0.13 meV per atom in nine of ten, but about one magnetic run in fifty ended in another state."}, "notes": ["The moments are spins alone, and a site's is that within a sphere whose radius is about 0.4 of its atom's shortest bond.", "r²SCAN leaves the 4f electron of trivalent Ce at the Fermi level, which can make an insulator a metal. A partly filled 4f shell has several states in r²SCAN, and a calculation can end in one that is up to 0.1 eV per atom above the lowest.", "The moment on Ce is the spin alone, without the orbital moment, which opposes the spin and is usually larger."], "caution": "Some of these results are doubtful; see the notes after them.", "structure": {"cell": {"a": 22.886, "b": 6.891, "c": 9.151, "beta": 101.02}, "sites": [["Cs", "4c", 0.0252, -0.0027, 0.2498], ["Cs", "4c", 0.1979, 1, 0.8659], ["Ce", "4c", 0.1567, 0.515, 0.4513], ["P", "4c", 0.0303, 0.4969, 0.6102], ["P", "4c", 0.2028, 0.9749, 0.2831], ["S", "4c", 0.023, 0.4968, 0.2393], ["S", "4c", 0.0803, 0.7407, 0.6051], ["S", "4c", 0.0818, 0.2585, 0.6006], ["S", "4c", 0.1576, 0.224, 0.2141], ["S", "4c", 0.1574, 0.7423, 0.1785], ["S", "4c", 0.214, 0.4925, 0.7636], ["S", "4c", 0.2123, 0.9237, 0.508]], "relaxed_in": "r²SCAN+rVV10", "starting_structure": "a guess, made by putting other elements into another crystal's structure, and relaxing or resizing it with learned potentials"}, "values": {"magnetic_order": "ferromagnetic", "kind_of_order_is_decided_in_this_method": false, "net_moment_μB_per_formula_unit": 1.0, "magnetisation_T": 0.033, "site_moments_μB": {"Ce": 0.99}, "list_of_orders": [{"order": "spins opposed in none of the Ce–Ce pairs at 5.43 Å, none at 7.39 Å and all at 9.15 Å", "energy_meV_per_magnetic_atom": -0.3}, {"order": "spins opposed in none of the Ce–Ce pairs at 5.43 Å, all at 7.39 Å and none at 9.15 Å", "energy_meV_per_magnetic_atom": -0.2}, {"order": "spins opposed in none of the Ce–Ce pairs at 5.43 Å, all at 7.39 Å and all at 9.15 Å", "energy_meV_per_magnetic_atom": -0.2}, {"order": "spins opposed in all of the Ce–Ce pairs at 5.43 Å, all at 7.39 Å and all at 9.15 Å", "energy_meV_per_magnetic_atom": -0.1}, {"order": "parallel spins", "energy_meV_per_magnetic_atom": 0}]}, "ground_state": {"method": "r²SCAN+rVV10", "program": "dft", "energy_above_hull_meV_per_atom": 3}, "notes_on_the_results": {"notes": ["By their coarse meshes of k-points, the list's energies can be several meV off.", "The lowest orders that were compared lie within 1 meV per magnetic atom of each other, so in this method the crystal would order only below about 10 K, if at all, unless other pairs of spins couple more strongly.", "The magnetic order is undecided, since the lowest states are too close to rank with confidence. One of them has opposed spins and no net moment, and the values are for another.", "This is the lowest state found from 18 collinear starts. The list's distances and energies, per Ce, are from rougher runs with fewer k-points, on the structure relaxed from parallel spins. With the full k-points, and relaxed only where that promised a gain, the best other state lies within 0.1 meV per Ce of it. In the rougher runs, an opposed order at −0.1 meV per Ce has a gap in r²SCAN+rVV10 that is 0.06 eV wider than parallel spins'. The list leaves out further states, from +0.1 up.", "Beside the open 4f shell of trivalent Ce, the gap in r²SCAN+rVV10 usually opens at the 4f levels, and one of this size was typically a third of HSE06's in our tests."]}}